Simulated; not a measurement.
{"material": "Fm-3m PtSn₂(111) on R-3m RbErO₂(10-14)", "family": "metals on semiconductors and insulators", "design": {"substrate": "RbErO2", "film": "PtSn2", "fit": 1}, "method": "One abrupt interface between two stoichiometric slabs in vacuum, at 0 K, with the film strained to the substrate. Indices are on the axes of each space group's standard setting. Each crystal was relaxed beforehand in r²SCAN+rVV10 in VASP. The learned potential PET-MAD ranked its faces and endings, and with D3 chose the arrangement, and but for magnetic metals and some other magnets set the film's thinning and inner displacements and each slab's far face, which DFT holds as they are. r²SCAN+rVV10 in our DFT code (PAW, 480 eV, dipole correction) relaxed up to 6 Å on each side of the interface, and the same atoms of each slab alone, for up to three pairs of endings. The values are those of the pair with the highest work of separation less the cost of its two cuts, which is the potential's less what the bare slabs gain in DFT. Band edges are those of the unstrained bulk crystals in HSE06, plus any spin–orbit shift from r²SCAN in VASP, lined up by the atoms' potentials in each slab's middle, and followed to the interface along any field there.", "check_against_measurements": {"summary": "The barriers were compared with published measurements on 249 pairs, whatever face was measured and with a pair's two barriers related by its measured gap, and were 0.45 eV off for electrons and 0.53 for holes (root mean square), with the largest misses on wide gaps. Their differences between two substrates under one metal beat predicting none, though for electrons only narrowly without the gaps of over 5 eV, but those between two metals on one substrate didn't: they were 0.44 eV off against 0.38, though 70% of those measured at 0.2 eV or more had the right sign. The works were compared with those of 62 pairs, mostly from liquid drops on ceramics or glass and then raised by 28% (the median by which the solid metals' calculated surface energies exceed their liquids' measured surface tensions), and were 0.76 J/m² too high on average, most of all on nitrides, SiC and diamond, and their differences were worse than predicting none (1.04 against 0.54 J/m²). The dipole is unchecked. Where two metals' barriers were calculated to differ by 0.65 eV or more, the measured difference was typically a third of that, so a ranking of metals is the calculation's, and may not hold in real contacts. The 25 electron barriers that were calculated at 0.6 eV or less, with 1.5 eV or more for holes, were 0.5 eV too low on average. About a fifth of the library was added after this comparison: most of its magnets, ordered alloys and semimetals, every crystal of over 24 atoms, and those with Pr, Nd or a noble gas. Eleven electron barriers with those metals, seven of them Cr's, were then 0.77 eV off, or 0.43 without Cr on BN, which was 2.2 eV too low. Three more were stopped unfinished.", "properties": {"electron barrier": {"bar": "missed, with an error in a change of substrate of 0.63 eV, against a bar of 0.40 and 1.31 for predicting no change", "least_change_taken_as_resolved": "0.65 eV"}, "hole barrier": {"bar": "missed, with an error in a change of substrate of 0.80 eV, against a bar of 0.40 and 1.71 for predicting no change", "least_change_taken_as_resolved": "0.8 eV"}}, "failed": {"a barrier's change between two metals on one substrate": "an error of 0.44 eV, against a bar of 0.40 and 0.38 for predicting no change", "work of separation": "an error in a change of 1.04 J/m², against a bar of 0.45 and 0.54 for predicting no change"}}, "known_limit": "Against measurements of liquid metals on crystals with a gap, this method's works of separation did worse than predicting no change. They are those of ideal, clean faces, and can be many times the measured ones, above all on diamond, SiC and nitrides. Where our DFT code holds a lanthanide's 4f shell in the core, it uses pslibrary's PAW files with an added f projector. That projector was set by agreement with VASP, so a repeat in VASP isn't wholly independent.", "warnings": ["The 4f electrons of Er are held in the core, as for a trivalent atom, by pslibrary's PAW files with an added f projector that was set by agreement with VASP.", "Nothing tests how far the two crystals would react in time, or whether this interface could be grown. Other faces, endings or oxygen contents can give very different values."], "substrate": {"formula": "RbErO2", "space_group": "R-3m", "lattice_lengths_A": [3.425, 3.425, 19.4], "face": "(10-14)", "cells_in_the_ending": 1, "outer_planes_before_relaxing": "RbErO, O at 0.5 Å, RbErO at 2.7 Å", "on_the_relaxed_bare_face": "each element's outermost atom lies at a depth of 0.0 Å for Rb, 0.3 Å for O and 0.5 Å for Er", "hse06_gap_eV": 5.09, "r2scan_rvv10_gap_without_spin_orbit_coupling_eV": 4.09, "spin_orbit_coupling_included": true, "bare_ionisation_energy_eV": 4.7, "bare_electron_affinity_eV": -0.39}, "film": {"formula": "PtSn2", "space_group": "Fm-3m", "lattice_lengths_A": [6.455, 6.455, 6.455], "face": "(111)", "cells_in_the_ending": 1, "outer_planes_before_relaxing": "Sn, Pt at 0.9 Å, Sn at 1.9 Å", "on_the_relaxed_bare_face": "each element's outermost atom lies at a depth of 0.0 Å for Sn and 1.2 Å for Pt", "note": "The lattice lengths are the unstrained crystal's, and the bare levels the strained film's.", "bare_work_function_eV": 4.32}, "fit": "6 cells of PtSn₂(111) on 4 of RbErO₂(10-14), with [1-21] along [20-2-1], in 103.8 Å² and 200 atoms; the film is strained by +0.0% and −4.1% in the plane and +2.9% along its normal", "values": {"electron_barrier_eV": 2.19, "hole_barrier_eV": 2.9, "work_of_separation_J_per_m2": 0.64, "shortest_distance_across_A": 2.15, "interface_dipole_eV": 2.52}, "standard_errors": {}, "definitions": {"electron_barrier_eV": "The substrate's conduction edge less the Fermi level.", "hole_barrier_eV": "The Fermi level less the substrate's valence edge.", "work_of_separation_J_per_m2": "The energy to part the interface into two relaxed slabs, with the film still strained.", "shortest_distance_across_A": "The shortest distance between an atom of the substrate and one of the film.", "interface_dipole_eV": "How far joining raises the film's levels against the substrate's, from where a common vacuum level puts them."}, "search": ["the learned potential PET-MAD, with D3's dispersion, relaxed 32 placings, and has a work of separation of 0.72 J/m² for this one", "RbErO₂ ends, before relaxing and in one cell of its face, in RbErO, O at 0.5 Å, RbErO at 2.7 Å", "PtSn₂ ends, before relaxing and in one cell of its face, in Sn, Pt at 0.9 Å, Sn at 1.9 Å", "the potential has no spin, and was given Y in place of Er"], "other_endings": [], "bonding": "shortest distance across 2.15 Å (Sn–O, the film's atom first); contacts within 1.17 times their covalent radii and 0.7 Å of both atoms' shortest: Sn–O 1.9 per nm² at 2.15 Å, Sn–Rb 5.8 per nm² at 3.30–3.86 Å, Sn–Er 3.9 per nm² at 3.47–3.81 Å, Pt–Rb 2.9 per nm² at 3.78–3.92 Å", "structure": {"cell_A": [[0.0, 7.58, 0.0], [-13.699, 0.0, 0.0], [0.0, 0.0, 48.0]], "symbols": "O Rb Er O O Rb Er O O Rb Er O O Rb Er O O Rb Er O O Rb Er O O Rb Er O O Rb Er O O Rb Er O O Rb Er O O Rb Er O O Rb Er O O Rb Er O O Rb Er O O Rb Er O O Rb Er O O Rb Er O O Rb Er O O Rb Er O O Rb Er O O Rb Er O O Rb Er O O Rb Er O O Rb Er O O Rb Er O O Rb Er O O Rb Er O O Rb Er O O Rb Er O O Rb Er O O Rb Er O O Rb Er O Sn Pt Sn Sn Pt Sn Sn Pt Sn Sn Pt Sn Sn Pt Sn Sn Pt Sn Sn Pt Sn Sn Pt Sn Sn Pt Sn Sn Pt Sn Sn Pt Sn Sn Pt Sn Sn Pt Sn Sn Pt Sn Sn Pt Sn Sn Pt Sn Sn Pt Sn Sn Pt Sn Sn Pt Sn Sn Pt Sn Sn Pt Sn Sn Pt Sn Sn Pt Sn Sn Pt Sn", "substrate_atoms": 128, "positions_from_the_learned_potential_A": [[-10.28, 6.59, 6.99], [-8.55, 4.24, 6.68], [-8.56, 0.4, 7.26], [-6.85, 1.97, 7.37], [-8.56, 0.58, 9.44], [-10.27, 5.8, 9.65], [-10.28, 2.12, 9.65], [-8.56, 3.58, 9.94], [-10.27, 2.15, 12.0], [-8.56, 7.42, 12.25], [-8.56, 3.63, 12.25], [-6.85, 5.11, 12.5], [-8.56, 3.7, 14.53], [-10.27, 1.39, 14.78], [-10.27, 5.18, 14.78], [-8.56, 6.66, 15.03], [-10.27, 5.25, 17.06], [-8.56, 2.94, 17.31], [-8.56, 6.73, 17.31], [-6.85, 0.63, 17.56], [-8.56, 6.8, 19.59], [-10.27, 4.49, 19.84], [-10.27, 0.7, 19.84], [-8.56, 2.18, 20.09], [-10.26, 0.75, 22.16], [-8.58, 6.08, 22.54], [-8.56, 2.23, 22.46], [-6.85, 3.8, 22.86], [-8.57, 2.31, 24.71], [-10.3, 0.03, 25.19], [-10.37, 3.77, 24.96], [-8.62, 5.17, 25.65], [-6.85, 6.59, 6.99], [-5.13, 4.24, 6.68], [-5.14, 0.4, 7.26], [-3.43, 1.97, 7.37], [-5.14, 0.58, 9.44], [-6.85, 5.8, 9.65], [-6.85, 2.12, 9.65], [-5.14, 3.58, 9.94], [-6.85, 2.15, 12.0], [-5.14, 7.42, 12.25], [-5.14, 3.63, 12.25], [-3.42, 5.11, 12.5], [-5.14, 3.7, 14.53], [-6.85, 1.39, 14.78], [-6.85, 5.18, 14.78], [-5.14, 6.66, 15.03], [-6.85, 5.25, 17.06], [-5.14, 2.94, 17.31], [-5.14, 6.73, 17.31], [-3.42, 0.63, 17.56], [-5.14, 6.8, 19.59], [-6.85, 4.49, 19.84], [-6.85, 0.7, 19.84], [-5.14, 2.18, 20.09], [-6.85, 0.74, 22.18], [-5.11, 6.08, 22.54], [-5.14, 2.23, 22.46], [-3.46, 3.75, 22.72], [-5.13, 2.31, 24.71], [-6.85, 7.48, 25.27], [-6.85, 3.63, 25.13], [-5.09, 5.17, 25.64], [-3.43, 6.59, 6.99], [-1.7, 4.24, 6.68], [-1.71, 0.4, 7.26], [-0.0, 1.97, 7.37], [-1.71, 0.58, 9.44], [-3.42, 5.8, 9.65], [-3.43, 2.12, 9.65], [-1.71, 3.58, 9.94], [-3.42, 2.15, 12.0], [-1.71, 7.42, 12.25], [-1.71, 3.63, 12.25], [-0.0, 5.11, 12.5], [-1.71, 3.7, 14.53], [-3.42, 1.39, 14.78], [-3.42, 5.18, 14.78], [-1.71, 6.66, 15.03], [-3.42, 5.25, 17.06], [-1.71, 2.94, 17.31], [-1.71, 6.73, 17.31], [-0.0, 0.63, 17.56], [-1.71, 6.8, 19.59], [-3.42, 4.49, 19.84], [-3.42, 0.7, 19.84], [-1.71, 2.18, 20.09], [-3.44, 0.75, 22.16], [-1.69, 6.08, 22.4], [-1.71, 2.22, 22.41], [-0.0, 3.74, 22.62], [-1.68, 2.33, 24.67], [-3.4, 0.02, 25.18], [-3.33, 3.77, 24.96], [-1.75, 5.27, 24.95], [-0.0, 6.59, 6.99], [-11.98, 4.24, 6.68], [-11.99, 0.4, 7.26], [-10.28, 1.97, 7.37], [-11.99, 0.58, 9.44], [-13.7, 5.8, 9.65], [-0.0, 2.12, 9.65], [-11.99, 3.58, 9.94], [-13.7, 2.15, 12.0], [-11.99, 7.42, 12.25], [-11.99, 3.63, 12.25], [-10.27, 5.11, 12.5], [-11.99, 3.7, 14.53], [-13.7, 1.39, 14.78], [-13.7, 5.18, 14.78], [-11.99, 6.66, 15.03], [-13.7, 5.25, 17.06], [-11.99, 2.94, 17.31], [-11.99, 6.73, 17.31], [-10.27, 0.63, 17.56], [-11.99, 6.8, 19.59], [-13.7, 4.49, 19.84], [-13.7, 0.7, 19.84], [-11.99, 2.18, 20.09], [-0.0, 0.76, 22.14], [-12.0, 6.08, 22.4], [-11.99, 2.22, 22.41], [-10.24, 3.75, 22.72], [-12.02, 2.33, 24.67], [-0.0, 0.14, 25.23], [-13.7, 3.93, 24.84], [-11.95, 5.27, 24.94], [-0.01, 2.96, 41.32], [-0.01, 0.42, 40.17], [-2.29, 1.64, 39.34], [-0.01, 0.44, 37.44], [-2.29, 1.68, 36.47], [-0.01, 2.92, 35.47], [-2.29, 1.71, 33.62], [-0.01, 2.96, 32.63], [-0.01, 0.4, 31.67], [-0.01, 3.06, 29.8], [-0.01, 0.48, 28.93], [-2.27, 1.74, 27.9], [-4.58, 2.96, 41.32], [-4.58, 0.42, 40.17], [-6.86, 1.64, 39.34], [-4.58, 0.44, 37.44], [-6.86, 1.68, 36.47], [-4.58, 2.92, 35.47], [-6.86, 1.71, 33.62], [-4.58, 2.94, 32.65], [-4.57, 0.39, 31.65], [-4.59, 2.95, 29.8], [-4.58, 0.4, 28.84], [-6.86, 1.73, 27.96], [-2.29, 6.75, 41.32], [-2.29, 4.21, 40.17], [-4.58, 5.43, 39.34], [-2.29, 4.23, 37.44], [-4.58, 5.47, 36.47], [-2.29, 6.71, 35.47], [-4.58, 5.5, 33.62], [-2.29, 6.74, 32.65], [-2.31, 4.2, 31.65], [-2.3, 6.79, 29.79], [-2.36, 4.24, 28.86], [-4.7, 5.43, 27.75], [-9.14, 2.96, 41.32], [-9.14, 0.42, 40.17], [-11.43, 1.64, 39.34], [-9.14, 0.44, 37.44], [-11.43, 1.68, 36.47], [-9.14, 2.92, 35.47], [-11.43, 1.71, 33.62], [-9.14, 2.94, 32.65], [-9.15, 0.39, 31.65], [-9.13, 2.95, 29.8], [-9.14, 0.4, 28.84], [-11.45, 1.74, 27.9], [-6.86, 6.75, 41.32], [-6.86, 4.21, 40.17], [-9.14, 5.43, 39.34], [-6.86, 4.23, 37.44], [-9.14, 5.47, 36.47], [-6.86, 6.71, 35.47], [-9.14, 5.5, 33.62], [-6.86, 6.75, 32.67], [-6.86, 4.19, 31.69], [-6.86, 6.8, 29.82], [-6.86, 4.24, 28.93], [-9.02, 5.43, 27.75], [-11.43, 6.75, 41.32], [-11.43, 4.21, 40.17], [-0.01, 5.43, 39.34], [-11.43, 4.23, 37.44], [-0.01, 5.47, 36.47], [-11.43, 6.71, 35.47], [-0.01, 5.5, 33.62], [-11.43, 6.74, 32.65], [-11.41, 4.2, 31.65], [-11.42, 6.79, 29.78], [-11.36, 4.24, 28.86], [-0.01, 5.49, 27.91]], "relaxed_positions_A": [[-10.28, 6.59, 6.99], [-8.55, 4.24, 6.68], [-8.56, 0.4, 7.26], [-6.85, 1.97, 7.37], [-8.56, 0.58, 9.44], [-10.27, 5.8, 9.65], [-10.28, 2.12, 9.65], [-8.56, 3.58, 9.94], [-10.27, 2.15, 12.0], [-8.56, 7.42, 12.25], [-8.56, 3.63, 12.25], [-6.85, 5.11, 12.5], [-8.56, 3.7, 14.53], [-10.27, 1.39, 14.78], [-10.27, 5.18, 14.78], [-8.56, 6.66, 15.03], [-10.27, 5.25, 17.06], [-8.56, 2.94, 17.31], [-8.56, 6.73, 17.31], [-6.85, 0.63, 17.56], [-8.56, 6.8, 19.59], [-10.27, 4.49, 19.84], [-10.27, 0.7, 19.84], [-8.56, 2.18, 20.09], [-10.26, 0.77, 22.12], [-8.59, 6.07, 22.46], [-8.56, 2.22, 22.4], [-6.85, 3.76, 22.8], [-8.57, 2.3, 24.62], [-10.3, 0.02, 25.12], [-10.38, 3.75, 24.84], [-8.63, 5.11, 25.56], [-6.85, 6.59, 6.99], [-5.13, 4.24, 6.68], [-5.14, 0.4, 7.26], [-3.43, 1.97, 7.37], [-5.14, 0.58, 9.44], [-6.85, 5.8, 9.65], [-6.85, 2.12, 9.65], [-5.14, 3.58, 9.94], [-6.85, 2.15, 12.0], [-5.14, 7.42, 12.25], [-5.14, 3.63, 12.25], [-3.42, 5.11, 12.5], [-5.14, 3.7, 14.53], [-6.85, 1.39, 14.78], [-6.85, 5.18, 14.78], [-5.14, 6.66, 15.03], [-6.85, 5.25, 17.06], [-5.14, 2.94, 17.31], [-5.14, 6.73, 17.31], [-3.42, 0.63, 17.56], [-5.14, 6.8, 19.59], [-6.85, 4.49, 19.84], [-6.85, 0.7, 19.84], [-5.14, 2.18, 20.09], [-6.85, 0.75, 22.13], [-5.11, 6.07, 22.46], [-5.14, 2.22, 22.4], [-3.45, 3.72, 22.66], [-5.14, 2.3, 24.62], [-6.85, 7.48, 25.09], [-6.85, 3.61, 25.0], [-5.08, 5.11, 25.56], [-3.43, 6.59, 6.99], [-1.7, 4.24, 6.68], [-1.71, 0.4, 7.26], [-0.0, 1.97, 7.37], [-1.71, 0.58, 9.44], [-3.42, 5.8, 9.65], [-3.43, 2.12, 9.65], [-1.71, 3.58, 9.94], [-3.42, 2.15, 12.0], [-1.71, 7.42, 12.25], [-1.71, 3.63, 12.25], [0.0, 5.11, 12.5], [-1.71, 3.7, 14.53], [-3.42, 1.39, 14.78], [-3.42, 5.18, 14.78], [-1.71, 6.66, 15.03], [-3.42, 5.25, 17.06], [-1.71, 2.94, 17.31], [-1.71, 6.73, 17.31], [0.0, 0.63, 17.56], [-1.71, 6.8, 19.59], [-3.42, 4.49, 19.84], [-3.42, 0.7, 19.84], [-1.71, 2.18, 20.09], [-3.44, 0.77, 22.12], [-1.7, 6.08, 22.35], [-1.71, 2.21, 22.36], [-0.0, 3.72, 22.56], [-1.68, 2.33, 24.57], [-3.4, 0.02, 25.12], [-3.32, 3.75, 24.84], [-1.75, 5.22, 24.86], [-0.0, 6.59, 6.99], [-11.98, 4.24, 6.68], [-11.99, 0.4, 7.26], [-10.28, 1.97, 7.37], [-11.99, 0.58, 9.44], [-13.7, 5.8, 9.65], [-0.0, 2.12, 9.65], [-11.99, 3.58, 9.94], [-13.7, 2.15, 12.0], [-11.99, 7.42, 12.25], [-11.99, 3.63, 12.25], [-10.27, 5.11, 12.5], [-11.99, 3.7, 14.53], [-13.7, 1.39, 14.78], [-13.7, 5.18, 14.78], [-11.99, 6.66, 15.03], [-13.7, 5.25, 17.06], [-11.99, 2.94, 17.31], [-11.99, 6.73, 17.31], [-10.27, 0.63, 17.56], [-11.99, 6.8, 19.59], [-13.7, 4.49, 19.84], [-13.7, 0.7, 19.84], [-11.99, 2.18, 20.09], [-0.0, 0.77, 22.1], [-12.0, 6.08, 22.35], [-11.99, 2.21, 22.36], [-10.25, 3.72, 22.66], [-12.02, 2.33, 24.57], [-0.0, 0.14, 25.19], [-13.7, 3.9, 24.73], [-11.96, 5.22, 24.86], [-0.01, 2.97, 41.31], [-0.01, 0.43, 40.17], [-2.29, 1.65, 39.33], [-0.01, 0.45, 37.44], [-2.29, 1.69, 36.46], [-0.01, 2.93, 35.47], [-2.29, 1.72, 33.62], [-0.01, 2.97, 32.6], [-0.01, 0.4, 31.65], [-0.01, 3.04, 29.79], [-0.01, 0.46, 28.95], [-2.29, 1.69, 27.88], [-4.58, 2.97, 41.31], [-4.57, 0.43, 40.17], [-6.86, 1.65, 39.33], [-4.57, 0.45, 37.44], [-6.86, 1.69, 36.46], [-4.57, 2.93, 35.47], [-6.86, 1.72, 33.62], [-4.57, 2.94, 32.63], [-4.57, 0.38, 31.61], [-4.59, 2.93, 29.8], [-4.6, 0.35, 28.84], [-6.86, 1.66, 27.87], [-2.29, 6.76, 41.31], [-2.29, 4.22, 40.17], [-4.57, 5.44, 39.33], [-2.29, 4.24, 37.44], [-4.57, 5.48, 36.46], [-2.29, 6.72, 35.47], [-4.57, 5.51, 33.62], [-2.29, 6.75, 32.64], [-2.32, 4.2, 31.61], [-2.3, 6.77, 29.78], [-2.39, 4.22, 28.85], [-4.72, 5.37, 27.66], [-9.14, 2.97, 41.31], [-9.14, 0.43, 40.17], [-11.42, 1.65, 39.33], [-9.14, 0.45, 37.44], [-11.42, 1.69, 36.46], [-9.14, 2.93, 35.47], [-11.42, 1.72, 33.62], [-9.14, 2.94, 32.63], [-9.14, 0.38, 31.61], [-9.12, 2.93, 29.8], [-9.12, 0.35, 28.84], [-11.43, 1.69, 27.88], [-6.86, 6.76, 41.31], [-6.86, 4.22, 40.17], [-9.14, 5.44, 39.33], [-6.86, 4.24, 37.44], [-9.14, 5.48, 36.46], [-6.86, 6.72, 35.47], [-9.14, 5.51, 33.62], [-6.86, 6.75, 32.67], [-6.86, 4.19, 31.63], [-6.86, 6.75, 29.82], [-6.86, 4.2, 28.86], [-9.0, 5.37, 27.66], [-11.42, 6.76, 41.31], [-11.42, 4.22, 40.17], [-0.01, 5.44, 39.33], [-11.42, 4.24, 37.44], [-0.01, 5.48, 36.46], [-11.42, 6.72, 35.47], [-0.01, 5.51, 33.62], [-11.43, 6.75, 32.64], [-11.4, 4.2, 31.61], [-11.42, 6.77, 29.78], [-11.33, 4.22, 28.85], [-0.01, 5.43, 27.87]], "largest_force_eV_per_A": 0.078}, "run_times": ["structure search with the learned potential PET-MAD and D3 (200 atoms): 268 s on 16 vCPUs (AMD EPYC).", "r²SCAN+rVV10 potentials and edges of a bulk crystal in our DFT code (4 atoms): 5 s on 16 vCPUs (AMD EPYC).", "HSE06 band edges of a bulk crystal in our DFT code (4 atoms): 30 s on 16 vCPUs (Intel Xeon).", "r²SCAN+rVV10 relaxation of a slab in our DFT code, 3 runs (72 to 200 atoms): 98 to 1,277 s each on 16 vCPUs (Intel Xeon).", "r²SCAN+rVV10 single point of a slab in our DFT code, 3 runs (72 to 200 atoms): 110 to 615 s each on 16 vCPUs (Intel Xeon)."]}